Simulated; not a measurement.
{"property": "how strain changes a point defect's energies", "host": "4H-SiC", "formula": "SiC", "defect": "Mg on a site of Si paired with an interstitial F", "symbol": "Mg_Si–F_i", "method": "Plane-wave PAW DFT, in a supercell of 400 sites with one k-point at Γ, Gaussian smearing of 0.01 eV and no symmetry, at 0 K and without vibrations, dispersion or spin–orbit coupling. Each charge starts from its own lowest site, structure and spin, which a search of many sites, rebonded shapes and random moves had found in r²SCAN and HSE06, without strain and with an older build. HSE06 relaxed the atoms to 0.005 eV/Å without strain, and to 0.01 at each strain of the series. DD-r²SCAN, r²SCAN and HSEsol each moved the atoms again, without strain. Each method has its own lattice and elastic constants, and its cutoff's middle is 510 eV in HSE06, 570 eV in DD-r²SCAN, 570 eV in r²SCAN and 570 eV in HSEsol. DD-r²SCAN is a dielectric-dependent global hybrid on r²SCAN, whose 15.1% of exact exchange is the inverse of r²SCAN's optical permittivity. G₀W₀ gives only the slope of the host's gap, on r²SCAN's orbitals and lattice and among 6×6×2 k-points. Each relaxed cell was searched for lower electronic states, with an open shell's net spin held. A strained one starts from the unstrained structure and magnetic order, so another form may come lower under strain. Dipoles come from the stress less the perfect supercell's, averaged over the defect's own symmetry. Charged formation energies have Kumagai and Oba's correction, with r²SCAN's static permittivity and its slope in the strain. Their dipoles take the band edge's own slope, in place of the program's estimated offset.", "known_error": "Against measurements, and as a share of their mean size, HSE06 missed the volumes of 12 dopants in Si, Ge, GaAs and diamond by 20% on average, the pressure shifts of 16 levels in Si, Ge, GaAs and InP by 19%, and the traceless dipoles of 6 defects in Si and diamond by 26%, with every clear sign right. Most of those levels' shifts are largely the band's own. No other host was checked, and so no oxide or nitride.", "definitions": "Strain and stress are positive in tension. The conventional cell's a lies along x and its b in the plane of x and y, and tensors are listed as xx, yy, zz, yz, xz and xy. The elastic dipole is minus the formation energy's slope in the strain, with the atoms' chemical potentials fixed. The relaxation volume is that energy's slope in the pressure, where 1 Å³ is 6.24 meV/GPa. It's the crystal's change of volume at a fixed number of sites. An atom's listed neighbours are only its nearest, and may leave out bonds that are over about a tenth longer. A charged defect's values depend on where its electrons go, and have the Fermi level tied to the valence band's top unless they name the conduction band. Where a strain splits either edge, dipoles and slopes take its mean, while the series takes the highest valence state and the lowest conduction one. Under biaxial strain the crystal is a film on the named plane with a free face, and under uniaxial stress a bar along the named direction with free sides, both by linear elasticity. Slopes are for the printed orientation under each equivalent plane or direction. The series takes at each sign the one that lowers the energy most, as if the defect could turn. Each charge is oriented and turned by itself, so the difference of two charges' printed slopes needn't be a level's. The values hold only for the printed form and its copies under the host's symmetry. Any form on an unlike site or along an unlike bond (basal instead of along c, or the reverse) wasn't strained, though it can lie close in energy and have slopes of the other sign.", "notes": ["At the charge +1: Another spin lay close in the search, so the spin is uncertain.", "By the search it can also take the charge -3, at which it wasn't strained.", "r²SCAN has no value for the charge -1, since an atom moved 0.36 Å from HSE06's structure.", "At a biaxial strain of -2% in HSE06, the charge -1 may have changed its form, as an atom moved 0.32 Å."], "host_crystal": {"space_group": "P6_3mc", "a_b_c_Å": {"HSE06": [3.073, 3.073, 10.056], "DD-r²SCAN": [3.069, 3.069, 10.048], "r²SCAN": [3.078, 3.078, 10.077], "HSEsol": [3.062, 3.062, 10.021]}, "volume_per_atom_Å3": {"HSE06": 10.28, "DD-r²SCAN": 10.25, "r²SCAN": 10.33, "HSEsol": 10.17}, "bulk_modulus_GPa": {"HSE06": 232, "DD-r²SCAN": 235, "r²SCAN": 227, "HSEsol": 238}, "elastic_constants_in_HSE06_GPa": {"C11": 528, "C12": 115, "C13": 57, "C33": 577, "C44": 171, "C66": 207}, "band_gap_eV": {"HSE06": 3.15, "DD-r²SCAN": 3.51, "r²SCAN": 2.61, "HSEsol": 3.09}, "gap_under_pressure_meV_per_GPa": {"HSE06": 2.3, "DD-r²SCAN": 3.0, "r²SCAN": 2.3, "HSEsol": 2.3, "G₀W₀": 4.4}, "dipole_to_add_per_unit_charge_for_the_conduction_band_in_HSE06_eV": [-2.6, -2.6, 6.8, 0.0, 0.0, 0.0]}, "states": [{"charge": 1, "net_spin_μB": 2, "structure_in_HSE06": {"point_group_within_0.04_Å": "m", "in_words": "One Mg lies between the sites, with 1 F at 1.78 Å, 4 C at 2.03 to 2.23 Å and 1 Si at 2.55 Å. One F lies between the sites, with 1 C at 1.44 Å and 1 Mg at 1.78 Å. A site of Si, which in the perfect crystal has 4 neighbours at a mean 1.88 Å, is empty, with 4 C at 2.17 to 2.27 Å from its middle. The host's other largest moves are C by 0.38 Å, C by 0.37 Å and C by 0.37 Å. The largest moments, in μB, are 0.43 on C, 0.43 on C, 0.18 on C and 0.10 on Mg.", "nearest_atoms_Å": ["Mg 0.00 -0.13 -0.87", "F 0.00 0.25 0.87", "C 0.00 -0.09 2.27", "C 0.00 -2.15 -0.74", "C 1.83 0.94 -0.77", "C -1.83 0.94 -0.77", "C 0.00 -0.12 -3.10", "Si 0.00 -2.02 -2.58"]}, "Bader_charges_and_volumes_in_HSE06": "Mg +1.66 e and 4.5 Å³; F -0.78 e and 9.5 Å³; the perfect host's C -2.87 e and 16.3 Å³; the perfect host's Si +2.87 e and 4.3 Å³", "elastic_dipole_eV": {"HSE06": [19.5, 19.0, 27.2, 2.1, 0.0, 0.0], "DD-r²SCAN": [19.6, 19.6, 26.7, 2.3, 0.0, 0.0], "r²SCAN": [19.0, 18.4, 27.9, 1.6, 0.0, 0.0], "HSEsol": [19.4, 18.7, 27.2, 2.1, 0.0, 0.0]}, "relaxation_volume_Å3": {"HSE06": 15.1, "DD-r²SCAN": 15.0, "r²SCAN": 15.4, "HSEsol": 14.7}, "relaxation_volume_with_the_Fermi_level_at_the_conduction_band_Å3": {"HSE06": 15.5, "DD-r²SCAN": 15.5, "r²SCAN": 15.8, "HSEsol": 15.1}, "slopes_of_the_formation_energy": {"meV_per_%_of_biaxial_strain": {"(0 0 1)": {"HSE06": -331, "DD-r²SCAN": -343, "r²SCAN": -324, "HSEsol": -324}}, "meV_per_%_of_strain_under_uniaxial_stress": {"[1 0 0]": {"HSE06": -134, "DD-r²SCAN": -137, "r²SCAN": -133, "HSEsol": -131}, "[1 1 0], [0 1 0]": {"HSE06": -129, "DD-r²SCAN": -137, "r²SCAN": -128, "HSEsol": -125}}}}, {"charge": 0, "net_spin_μB": 1, "structure_in_HSE06": {"point_group_within_0.04_Å": "m", "in_words": "One Mg has 1 F at 1.78 Å, 2 C at 2.01 Å, 2 C at 2.19 to 2.29 Å and 2 Si at 2.56 Å, and lies 0.81 Å from a site of Si, which in the perfect crystal has 4 neighbours at a mean 1.88 Å. One F lies between the sites, with 1 C at 1.44 Å and 1 Mg at 1.78 Å. The host's other largest moves are C by 0.39 Å and C by 0.38 Å. The largest moments, in μB, are 0.49 on C.", "nearest_atoms_Å": ["Mg 0.00 0.26 -0.85", "F 0.00 -0.26 0.85", "C 0.00 0.16 2.22", "C -1.77 1.22 -0.79", "C 1.77 1.22 -0.79", "C 0.00 -1.93 -0.84", "C 0.00 0.21 -3.15", "Si -1.64 1.15 -2.61", "Si 1.64 1.15 -2.61"]}, "Bader_charges_and_volumes_in_HSE06": "Mg +1.66 e and 4.4 Å³; F -0.77 e and 9.3 Å³", "elastic_dipole_eV": {"HSE06": [20.9, 17.4, 28.2, -2.3, 0.0, 0.0], "DD-r²SCAN": [21.1, 17.7, 28.1, -2.4, 0.0, 0.0], "r²SCAN": [20.6, 16.9, 28.2, -2.0, 0.0, 0.0], "HSEsol": [20.8, 17.2, 28.1, -2.3, 0.0, 0.0]}, "relaxation_volume_Å3": {"HSE06": 15.3, "DD-r²SCAN": 15.2, "r²SCAN": 15.5, "HSEsol": 14.9}, "slopes_of_the_formation_energy": {"meV_per_%_of_biaxial_strain": {"(0 0 1)": {"HSE06": -327, "DD-r²SCAN": -337, "r²SCAN": -325, "HSEsol": -322}}, "meV_per_%_of_strain_under_uniaxial_stress": {"[1 0 0]": {"HSE06": -150, "DD-r²SCAN": -154, "r²SCAN": -152, "HSEsol": -148}, "[1 1 0], [0 1 0]": {"HSE06": -119, "DD-r²SCAN": -124, "r²SCAN": -119, "HSEsol": -115}}}}, {"charge": -1, "net_spin_μB": 0, "structure_in_HSE06": {"point_group_within_0.1_Å": "m", "in_words": "One Mg has 1 F at 1.78 Å, 3 C at 2.02 to 2.06 Å, 1 C at 2.32 Å and 1 Si at 2.57 Å, and lies 0.80 Å from a site of Si, which in the perfect crystal has 4 neighbours at a mean 1.88 Å. One F lies between the sites, with 1 C at 1.41 Å and 1 Mg at 1.78 Å. The host's other largest moves are C by 0.42 Å, C by 0.33 Å and C by 0.33 Å.", "nearest_atoms_Å": ["Mg -0.16 0.09 -0.87", "F 0.16 -0.09 0.87", "C -0.14 0.08 2.24", "C -1.91 1.10 -0.81", "C -0.16 -1.97 -0.86", "C 1.63 1.12 -0.86", "C -0.15 0.09 -3.19", "Si -1.78 1.03 -2.63"]}, "Bader_charges_and_volumes_in_HSE06": "Mg +1.66 e and 4.3 Å³; F -0.78 e and 9.3 Å³", "elastic_dipole_eV": {"HSE06": [17.9, 18.0, 33.6, -0.8, 1.4, 0.1], "DD-r²SCAN": [18.1, 18.3, 33.8, -0.7, 1.3, 0.1], "HSEsol": [17.9, 18.0, 33.2, -0.9, 1.5, 0.1]}, "relaxation_volume_Å3": {"HSE06": 16.0, "DD-r²SCAN": 16.0, "HSEsol": 15.6}, "relaxation_volume_with_the_Fermi_level_at_the_conduction_band_Å3": {"HSE06": 15.7, "DD-r²SCAN": 15.5, "HSEsol": 15.2}, "slopes_of_the_formation_energy": {"meV_per_%_of_biaxial_strain": {"(0 0 1)": {"HSE06": -292, "DD-r²SCAN": -303, "HSEsol": -289}}, "meV_per_%_of_strain_under_uniaxial_stress": {"[1 0 0], [0 1 0]": {"HSE06": -115, "DD-r²SCAN": -120, "HSEsol": -113}, "[1 1 0]": {"HSE06": -117, "DD-r²SCAN": -122, "HSEsol": -115}}}}], "levels": [{"transition": "(+1/0)", "above_the_valence_band_eV": {"HSE06": 0.54, "DD-r²SCAN": 0.69, "r²SCAN": 0.31, "HSEsol": 0.52}, "growth_of_its_distance_from_the_valence_band_meV_per_GPa": {"HSE06": 1, "DD-r²SCAN": 2, "r²SCAN": 0, "HSEsol": 1}, "growth_of_its_distance_from_the_conduction_band_meV_per_GPa": {"HSE06": 1, "DD-r²SCAN": 1, "r²SCAN": 2, "HSEsol": 1}}, {"transition": "(0/-1)", "above_the_valence_band_eV": {"HSE06": 1.16, "DD-r²SCAN": 1.34, "HSEsol": 1.13}, "growth_of_its_distance_from_the_valence_band_meV_per_GPa": {"HSE06": 4, "DD-r²SCAN": 5, "HSEsol": 4}, "growth_of_its_distance_from_the_conduction_band_meV_per_GPa": {"HSE06": -2, "DD-r²SCAN": -2, "HSEsol": -2}}], "agreement_of_the_methods": "Each of the defect's volumes and slopes has 3 to 4 methods. Of the 15 that aren't close to zero, they agree on every sign, and their range is a median 4% of the largest size. They agree on the order of the charges' volumes.", "series_in_HSE06": {"hydrostatic_pressure": {"volume_change_%": [-1.5, 0.0, 1.5], "pressure_GPa": [3.6, 0.0, -3.38], "band_gap_eV": [3.153, 3.146, 3.138], "charge_+1": {"change_in_formation_energy_meV": [332, 0, -325], "the_same_at_the_conduction_band_meV": [339, 0, -333], "mean_distance_from_Mg_to_its_1_nearest_F_Å": [1.772, 1.778, 1.783], "mean_distance_from_F_to_its_1_nearest_C_Å": [1.435, 1.437, 1.439]}, "charge_0": {"change_in_formation_energy_meV": [336, 0, -330], "mean_distance_from_Mg_to_its_1_nearest_F_Å": [1.779, 1.784, 1.791], "mean_distance_from_F_to_its_1_nearest_C_Å": [1.432, 1.435, 1.437]}, "charge_-1": {"change_in_formation_energy_meV": [351, 0, -346], "mean_distance_from_Mg_to_its_1_nearest_F_Å": [1.772, 1.776, 1.781], "mean_distance_from_F_to_its_1_nearest_C_Å": [1.408, 1.409, 1.411]}, "(+1/0)_above_the_valence_band_eV": [0.544, 0.54, 0.536], "(0/-1)_above_the_valence_band_eV": [1.172, 1.158, 1.142]}, "biaxial_strain_on_(0 0 1)": {"strain_%": [-2.0, -1.0, 0.0, 1.0, 2.0], "stress_GPa": [-13.7, -6.58, 0.0, 6.06, 11.62], "volume_change_per_unit_strain": 1.8, "band_gap_eV": [2.986, 3.073, 3.146, 3.145, 3.042], "rise_of_the_valence_top_beyond_its_mean_slope_meV": [13, 3, 0, 64, 161], "charge_+1": {"change_in_formation_energy_meV": [646, 327, 0, -273, -523], "the_same_at_the_conduction_band_meV": [486, 254, 0, -274, -627], "mean_distance_from_Mg_to_its_1_nearest_F_Å": [1.769, 1.774, 1.778, 1.781, 1.784], "mean_distance_from_F_to_its_1_nearest_C_Å": [1.422, 1.43, 1.437, 1.445, 1.453]}, "charge_0": {"change_in_formation_energy_meV": [637, 323, 0, -330, -666], "mean_distance_from_Mg_to_its_1_nearest_F_Å": [1.778, 1.781, 1.784, 1.787, 1.791], "mean_distance_from_F_to_its_1_nearest_C_Å": [1.424, 1.429, 1.435, 1.44, 1.445]}, "charge_-1": {"change_in_formation_energy_meV": [562, 288, 0, -357, -750], "mean_distance_from_Mg_to_its_1_nearest_F_Å": [1.768, 1.772, 1.776, 1.781, 1.785], "mean_distance_from_F_to_its_1_nearest_C_Å": [1.402, 1.406, 1.409, 1.414, 1.418]}, "(+1/0)_above_the_valence_band_eV": [0.531, 0.536, 0.54, 0.483, 0.397], "(0/-1)_above_the_valence_band_eV": [1.083, 1.123, 1.158, 1.131, 1.074]}, "uniaxial_stress_along_[1 0 0]_unless_another_is_named": {"strain_%": [-1.0, 0.0, 1.0], "stress_GPa": [-5.12, 0.0, 4.87], "volume_change_per_unit_strain": 0.71, "band_gap_eV": [3.04, 3.146, 3.069], "rise_of_the_valence_top_beyond_its_mean_slope_meV": [55, 0, 50], "charge_+1": {"direction": ["[1 1 0]", null, "[1 0 0]"], "change_in_formation_energy_meV": [174, 0, -91], "the_same_at_the_conduction_band_meV": [68, 0, -168], "mean_distance_from_Mg_to_its_1_nearest_F_Å": [1.776, 1.778, 1.777], "mean_distance_from_F_to_its_1_nearest_C_Å": [1.435, 1.437, 1.44]}, "charge_0": {"direction": ["[1 1 0]", null, "[1 0 0]"], "change_in_formation_energy_meV": [111, 0, -154], "mean_distance_from_Mg_to_its_1_nearest_F_Å": [1.784, 1.784, 1.786], "mean_distance_from_F_to_its_1_nearest_C_Å": [1.432, 1.435, 1.434]}, "charge_-1": {"direction": ["[1 0 0]", null, "[1 1 0]"], "change_in_formation_energy_meV": [55, 0, -172], "mean_distance_from_Mg_to_its_1_nearest_F_Å": [1.774, 1.776, 1.778], "mean_distance_from_F_to_its_1_nearest_C_Å": [1.408, 1.409, 1.412]}, "(+1/0)_above_the_valence_band_eV": [0.477, 0.54, 0.477], "(0/-1)_above_the_valence_band_eV": [1.102, 1.158, 1.14]}}, "run_times": ["HSE06 relaxation and search for lower states of the perfect supercell, in the DFT code (400 atoms): 40 s on one H200.", "HSE06 relaxation and search for lower states, in the DFT code, 3 runs (401 atoms): 45 to 56 s each on one H100.", "HSE06 relaxations and searches for lower states under strain of the perfect supercell, in the DFT code, 2 runs (400 atoms): 72 to 78 s each on one H200.", "HSE06 relaxations and searches for lower states under strain of the perfect supercell, in the DFT code, 2 runs (400 atoms): 73 to 140 s each on one H100.", "HSE06 relaxations and searches for lower states under strain, in the DFT code, 3 runs (401 atoms): 306 to 364 s each on one H100.", "DD-r²SCAN relaxation and search for lower states of the perfect supercell, in the DFT code (400 atoms): 55 s on one H200.", "DD-r²SCAN relaxation and search for lower states, in the DFT code, 3 runs (401 atoms): 51 to 66 s each on one H100.", "r²SCAN relaxation and search for lower states of the perfect supercell, in the DFT code (400 atoms): 135 s on 16 vCPUs (AMD EPYC).", "r²SCAN relaxation and search for lower states, in the DFT code, 3 runs (401 atoms): 356 to 554 s each on 16 vCPUs (AMD EPYC 9755, Intel Xeon 6975P-C).", "HSEsol relaxation and search for lower states of the perfect supercell, in the DFT code (400 atoms): 53 s on one H100.", "HSEsol relaxation and search for lower states, in the DFT code, 3 runs (401 atoms): 64 to 72 s each on one H100."]}